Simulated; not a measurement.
{"material": "Pnna GeAsSe(001) on Cmc2₁ Si₂N₂O(110)", "family": "junctions of semiconductors and insulators", "design": {"substrate": "Si2N2O", "film": "GeAsSe", "fit": 1}, "method": "One abrupt interface between two stoichiometric slabs in vacuum, at 0 K, with the film strained to the substrate. Indices are on the axes of each space group's standard setting. Each crystal was relaxed beforehand in r²SCAN+rVV10 in VASP. The learned potential PET-MAD ranked its faces and endings, and with D3 chose the arrangement, and but for magnetic metals and some other magnets set the film's thinning and inner displacements and each slab's far face, which DFT holds as they are. r²SCAN+rVV10 in our DFT code (PAW, 480 eV, dipole correction) relaxed up to 6 Å on each side of the interface, and the same atoms of each slab alone, for up to three pairs of endings. The values are those of the pair with the highest work of separation less the cost of its two cuts, which is the potential's less what the bare slabs gain in DFT. Band edges are those of the unstrained bulk crystals in HSE06, plus any spin–orbit shift from r²SCAN in VASP, lined up by the atoms' potentials in each slab's middle, and followed to the interface along any field there.", "check_against_measurements": {"summary": "The valence offsets were compared with published measurements on 103 pairs, whatever face was measured, and the conduction offsets on 40, many of them derived from measured gaps. They were 0.91 and 0.93 eV off (root mean square). Half of the valence offsets were within 0.38 eV, but 19 missed by over 1 eV, and the worst by 3.9 eV. Sorted afterwards, those with a face that is said to be made neutral by a partly filled plane, or with a warning of a field, did no better than predicting no change, and those with a gap of over 6 eV were about 1.2 eV off. The work and the dipole are unchecked. About a fifth of the library was added after this comparison: most of its magnets, ordered alloys and semimetals, every crystal of over 24 atoms, and those with Pr, Nd or a noble gas.", "properties": {"valence offset": {"bar": "missed, with a mean error in a change of 0.92 eV, against a bar of 0.35 and 1.76 for predicting no change", "least_change_taken_as_resolved": "0.95 eV"}, "conduction offset": {"bar": "missed, with a mean error in a change of 0.70 eV, against a bar of 0.35 and 1.42 for predicting no change", "least_change_taken_as_resolved": "0.95 eV"}}}, "warnings": ["Nothing tests how far the two crystals would react in time, or whether this interface could be grown. Other faces, endings or oxygen contents can give very different values."], "substrate": {"formula": "Si2N2O", "space_group": "Cmc2_1", "lattice_lengths_A": [8.874, 5.489, 4.849], "face": "(110)", "cells_in_the_ending": 1, "outer_planes_before_relaxing": "SiN, O at 0.6 Å, N at 1.2 Å, Si₂ at 1.6 Å", "on_the_relaxed_bare_face": "each element's outermost atom lies at a depth of 0.0 Å for N, 0.4 Å for Si and 0.5 Å for O", "hse06_gap_eV": 6.65, "r2scan_rvv10_gap_without_spin_orbit_coupling_eV": 5.54, "spin_orbit_coupling_included": false, "bare_ionisation_energy_eV": 7.83, "bare_electron_affinity_eV": 1.18}, "film": {"formula": "GeAsSe", "space_group": "Pnna", "lattice_lengths_A": [5.091, 10.189, 11.843], "face": "(001)", "cells_in_the_ending": 1, "outer_planes_before_relaxing": "As₂Se₂, Ge₃ at 1.6 Å, Ge at 1.8 Å", "on_the_relaxed_bare_face": "each element's outermost atom lies at a depth of 0.0 Å for Se, 0.2 Å for As and 1.5 Å for Ge", "note": "The lattice lengths are the unstrained crystal's, and the bare levels the strained film's.", "hse06_gap_eV": 2.28, "r2scan_rvv10_gap_without_spin_orbit_coupling_eV": 1.83, "spin_orbit_coupling_included": true, "bare_ionisation_energy_eV": 6.0, "bare_electron_affinity_eV": 3.73}, "fit": "1 cell of GeAsSe(001) on 2 of Si₂N₂O(110), with [100] along [1-10], in 50.6 Å² and 128 atoms; the film is strained by +2.5% and −4.8% in the plane and +1.6% along its normal", "values": {"valence_offset_eV": 0.32, "conduction_offset_eV": -4.06, "work_of_separation_J_per_m2": 0.72, "shortest_distance_across_A": 2.46, "interface_dipole_eV": -1.51, "alignment": "straddling (type I), with the lower conduction edge in GeAsSe and the higher valence edge in GeAsSe"}, "standard_errors": {}, "definitions": {"valence_offset_eV": "The film's valence edge less the substrate's.", "conduction_offset_eV": "The film's conduction edge less the substrate's.", "work_of_separation_J_per_m2": "The energy to part the interface into two relaxed slabs, with the film still strained.", "shortest_distance_across_A": "The shortest distance between an atom of the substrate and one of the film.", "interface_dipole_eV": "How far joining raises the film's levels against the substrate's, from where a common vacuum level puts them."}, "search": ["the learned potential PET-MAD, with D3's dispersion, relaxed 32 placings, and has a work of separation of 0.75 J/m² for this one", "Si₂N₂O ends, before relaxing and in one cell of its face, in SiN, O at 0.6 Å, N at 1.2 Å, Si₂ at 1.6 Å", "GeAsSe ends, before relaxing and in one cell of its face, in As₂Se₂, Ge₃ at 1.6 Å, Ge at 1.8 Å"], "other_endings": [], "bonding": "shortest distance across 2.46 Å (As–Si, the film's atom first); contacts within 1.17 times their covalent radii and 0.7 Å of both atoms' shortest: As–Si 2.0 per nm² at 2.46 Å, Se–Si 2.0 per nm² at 2.49 Å", "structure": {"cell_A": [[0.0, 5.217, 0.0], [-9.698, 0.0, 0.0], [0.0, 0.0, 53.76]], "symbols": "N Si O N Si Si N O Si N N Si O N Si Si N O Si N N Si O N Si Si N O Si N N Si O N Si Si N O Si N N Si O N Si Si N O Si N N Si O N Si Si N O Si N N Si O N Si Si N O Si N N Si O N Si Si N O Si N Se Se As As Ge Ge Ge Ge As As Se Se Se Se As As Ge Ge Ge Ge As As Se Se Se Se As As Ge Ge Ge Ge As As Se Se Se Se As As Ge Ge Ge Ge As As Se Se", "substrate_atoms": 80, "positions_from_the_learned_potential_A": [[-4.12, 2.26, 6.71], [-2.62, 2.62, 7.12], [-2.03, 4.1, 7.23], [-1.67, 1.46, 7.86], [-9.67, 1.68, 8.11], [-2.42, 0.01, 8.39], [-4.1, 0.19, 8.67], [-4.63, 2.77, 9.34], [-0.0, 4.31, 9.79], [-1.68, 4.71, 9.85], [-4.1, 4.51, 11.33], [-2.43, 4.88, 11.39], [-2.17, 1.17, 11.92], [-1.68, 3.77, 12.48], [-0.0, 4.01, 12.8], [-2.43, 2.33, 13.04], [-4.1, 2.56, 13.35], [-4.59, 5.16, 13.91], [-0.0, 1.45, 14.45], [-1.68, 1.84, 14.52], [-4.1, 1.61, 15.99], [-2.43, 1.99, 16.06], [-2.17, 3.5, 16.59], [-1.68, 0.89, 17.15], [-0.0, 1.12, 17.47], [-2.43, 4.66, 17.71], [-4.1, 4.89, 18.02], [-4.59, 2.27, 18.58], [-0.0, 3.78, 19.12], [-1.68, 4.16, 19.17], [-4.1, 3.96, 20.66], [-2.42, 4.36, 20.71], [-2.2, 0.69, 21.13], [-1.67, 3.27, 21.82], [-9.69, 3.45, 22.12], [-2.4, 1.77, 22.36], [-4.1, 2.0, 22.63], [-4.47, 4.58, 23.3], [-0.11, 0.89, 23.61], [-1.7, 1.21, 23.76], [-8.97, 2.26, 6.71], [-7.47, 2.62, 7.12], [-6.88, 4.1, 7.23], [-6.52, 1.46, 7.86], [-4.82, 1.68, 8.11], [-7.27, 0.01, 8.39], [-8.95, 0.19, 8.67], [-9.48, 2.77, 9.34], [-4.85, 4.31, 9.79], [-6.53, 4.71, 9.85], [-8.95, 4.51, 11.33], [-7.28, 4.88, 11.39], [-7.02, 1.17, 11.92], [-6.52, 3.77, 12.48], [-4.85, 4.01, 12.8], [-7.27, 2.33, 13.04], [-8.95, 2.56, 13.35], [-9.44, 5.16, 13.91], [-4.85, 1.45, 14.45], [-6.52, 1.84, 14.52], [-8.95, 1.61, 15.99], [-7.27, 1.99, 16.06], [-7.02, 3.5, 16.59], [-6.52, 0.89, 17.15], [-4.85, 1.12, 17.47], [-7.27, 4.66, 17.71], [-8.95, 4.89, 18.02], [-9.44, 2.27, 18.58], [-4.85, 3.79, 19.13], [-6.52, 4.17, 19.18], [-8.94, 3.93, 20.65], [-7.27, 4.36, 20.73], [-7.09, 0.69, 21.16], [-6.52, 3.27, 21.84], [-4.84, 3.46, 22.14], [-7.24, 1.77, 22.4], [-8.93, 2.03, 22.71], [-9.33, 4.61, 23.23], [-4.94, 0.88, 23.61], [-6.53, 1.21, 23.79], [-7.08, 0.71, 47.05], [-4.06, 4.01, 47.05], [-1.55, 1.46, 46.84], [-9.58, 3.27, 46.84], [-5.57, 4.97, 45.52], [-3.14, 2.59, 45.38], [-8.0, 2.14, 45.39], [-0.72, 4.97, 45.24], [-4.72, 1.46, 43.94], [-6.42, 3.27, 43.94], [-8.89, 0.7, 43.71], [-2.24, 4.03, 43.72], [-2.23, 1.42, 41.02], [-8.91, 3.29, 41.02], [-6.41, 0.66, 40.81], [-4.72, 4.07, 40.8], [-0.72, 2.36, 39.47], [-8.0, 4.74, 39.36], [-3.13, 5.2, 39.35], [-5.56, 2.36, 39.22], [-9.56, 0.66, 37.89], [-1.56, 4.06, 37.88], [-4.05, 1.4, 37.68], [-7.08, 3.32, 37.69], [-7.08, 0.72, 34.99], [-4.06, 4.01, 34.99], [-1.56, 1.45, 34.79], [-9.57, 3.26, 34.79], [-5.57, 4.98, 33.46], [-3.13, 2.59, 33.33], [-8.0, 2.14, 33.32], [-0.72, 4.97, 33.2], [-4.72, 1.47, 31.87], [-6.41, 3.27, 31.87], [-8.9, 0.69, 31.67], [-2.24, 4.03, 31.66], [-2.24, 1.38, 28.94], [-8.95, 3.35, 28.98], [-6.41, 0.65, 28.78], [-4.74, 4.04, 28.72], [-0.77, 2.46, 27.43], [-7.91, 4.7, 27.3], [-3.12, 5.13, 27.29], [-5.65, 2.34, 27.17], [-9.57, 0.67, 26.03], [-1.57, 4.08, 25.74], [-3.9, 1.58, 25.72], [-7.15, 3.23, 25.62]], "relaxed_positions_A": [[-4.12, 2.26, 6.71], [-2.62, 2.62, 7.12], [-2.03, 4.1, 7.23], [-1.67, 1.46, 7.86], [-9.67, 1.68, 8.11], [-2.42, 0.01, 8.39], [-4.1, 0.19, 8.67], [-4.63, 2.77, 9.34], [-0.0, 4.31, 9.79], [-1.68, 4.71, 9.85], [-4.1, 4.51, 11.33], [-2.43, 4.88, 11.39], [-2.17, 1.17, 11.92], [-1.68, 3.77, 12.48], [-0.0, 4.01, 12.8], [-2.43, 2.33, 13.04], [-4.1, 2.56, 13.35], [-4.59, 5.16, 13.91], [-0.0, 1.45, 14.45], [-1.68, 1.84, 14.52], [-4.1, 1.61, 15.99], [-2.43, 1.99, 16.06], [-2.17, 3.5, 16.59], [-1.68, 0.89, 17.15], [-0.0, 1.12, 17.47], [-2.43, 4.66, 17.71], [-4.1, 4.89, 18.02], [-4.59, 2.27, 18.58], [-0.0, 3.78, 19.11], [-1.68, 4.16, 19.18], [-4.11, 3.97, 20.66], [-2.43, 4.36, 20.72], [-2.2, 0.69, 21.15], [-1.68, 3.28, 21.85], [-9.7, 3.46, 22.13], [-2.41, 1.78, 22.37], [-4.11, 2.0, 22.63], [-4.48, 4.57, 23.31], [-0.12, 0.89, 23.6], [-1.72, 1.22, 23.79], [-8.97, 2.26, 6.71], [-7.47, 2.62, 7.12], [-6.88, 4.1, 7.23], [-6.52, 1.46, 7.86], [-4.82, 1.68, 8.11], [-7.27, 0.01, 8.39], [-8.95, 0.19, 8.67], [-9.48, 2.77, 9.34], [-4.85, 4.31, 9.79], [-6.53, 4.71, 9.85], [-8.95, 4.51, 11.33], [-7.28, 4.88, 11.39], [-7.02, 1.17, 11.92], [-6.52, 3.77, 12.48], [-4.85, 4.01, 12.8], [-7.27, 2.33, 13.04], [-8.95, 2.56, 13.35], [-9.44, 5.16, 13.91], [-4.85, 1.45, 14.45], [-6.52, 1.84, 14.52], [-8.95, 1.61, 15.99], [-7.27, 1.99, 16.06], [-7.02, 3.5, 16.59], [-6.52, 0.89, 17.15], [-4.85, 1.12, 17.47], [-7.27, 4.66, 17.71], [-8.95, 4.89, 18.02], [-9.44, 2.27, 18.58], [-4.85, 3.78, 19.12], [-6.53, 4.17, 19.19], [-8.95, 3.94, 20.66], [-7.28, 4.36, 20.73], [-7.09, 0.69, 21.19], [-6.53, 3.28, 21.86], [-4.85, 3.47, 22.13], [-7.25, 1.77, 22.41], [-8.94, 2.04, 22.72], [-9.33, 4.61, 23.25], [-4.96, 0.88, 23.59], [-6.54, 1.21, 23.82], [-7.08, 0.7, 47.04], [-4.05, 3.99, 47.03], [-1.55, 1.44, 46.82], [-9.57, 3.26, 46.82], [-5.56, 4.96, 45.51], [-3.13, 2.57, 45.37], [-7.99, 2.12, 45.37], [-0.71, 4.96, 45.22], [-4.72, 1.45, 43.92], [-6.41, 3.25, 43.92], [-8.88, 0.69, 43.7], [-2.24, 4.01, 43.7], [-2.22, 1.4, 41.0], [-8.9, 3.27, 41.0], [-6.4, 0.64, 40.79], [-4.71, 4.05, 40.79], [-0.72, 2.34, 39.46], [-7.99, 4.72, 39.35], [-3.12, 5.18, 39.33], [-5.56, 2.34, 39.2], [-9.55, 0.64, 37.87], [-1.55, 4.05, 37.87], [-4.05, 1.39, 37.66], [-7.07, 3.31, 37.67], [-7.07, 0.7, 34.98], [-4.05, 4.0, 34.97], [-1.56, 1.44, 34.77], [-9.56, 3.25, 34.78], [-5.56, 4.96, 33.44], [-3.13, 2.57, 33.31], [-7.99, 2.12, 33.31], [-0.71, 4.95, 33.19], [-4.71, 1.45, 31.85], [-6.4, 3.26, 31.85], [-8.89, 0.67, 31.65], [-2.23, 4.02, 31.65], [-2.23, 1.37, 28.97], [-8.89, 3.32, 28.99], [-6.38, 0.65, 28.78], [-4.74, 4.03, 28.71], [-0.76, 2.45, 27.47], [-7.89, 4.69, 27.3], [-3.1, 5.13, 27.31], [-5.63, 2.33, 27.13], [-9.57, 0.65, 26.04], [-1.55, 4.07, 25.77], [-3.86, 1.57, 25.72], [-7.13, 3.24, 25.58]], "largest_force_eV_per_A": 0.036}, "run_times": ["structure search with the learned potential PET-MAD and D3 (128 atoms): 503 s on 16 vCPUs (AMD EPYC).", "r²SCAN+rVV10 potentials and edges of a bulk crystal in our DFT code, 2 runs (10 to 24 atoms): 12 to 32 s each on 16 vCPUs (AMD EPYC, Intel Xeon).", "HSE06 band edges of a bulk crystal in our DFT code (10 atoms): 7 s on 16 vCPUs (AMD EPYC).", "HSE06 band edges of a bulk crystal in our DFT code (24 atoms): 33 s on 60 vCPUs (Intel Xeon).", "r²SCAN+rVV10 relaxation of a slab in our DFT code, 3 runs (48 to 128 atoms): 38 to 377 s each on 16 vCPUs (AMD EPYC).", "r²SCAN+rVV10 single point of a slab in our DFT code, 3 runs (48 to 128 atoms): 30 to 82 s each on 16 vCPUs (AMD EPYC, Intel Xeon)."]}